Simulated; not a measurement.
{"formula": "Sr6Al7O16", "space_group": "I-43d", "property": "orbital make-up of the electronic states", "method": {"name": "r²SCAN, with Löwdin's projections of the states", "program": "our DFT code", "known_error": "In our tests on 61 crystals, our DFT code and VASP agreed within 0.05 eV on a centre and 1 point on a share nine times in ten, but another choice of orbitals often changes a share by 10 to 60% of itself, and typically moves a centre by 0.1 eV, or by 0.3 for an early metal's d and 0.7 for a metal's p."}, "notes": ["Our DFT code projects the states on free atoms' orbitals, made orthogonal by Löwdin's method, and our own script averages over energy, so counts and shares are approximate.", "A shell's centre is the mean energy of the middle 80% of its filled states, over all its element's atoms, and its marks are the means around their 10% and 90% points. Its count includes its share of the bonds, so a formally empty shell has one too.", "What a shell has below the lowest energy that is counted, as in the 2s bands of N, O and F, is left out, so its count can be short.", "Energies are from the Fermi level, and states are counted down to −12 eV. A shell may have gaps between its marks, so its centre is a mean and needn't be a level. Weight in a distant band can pull a mark far out, and the centre too.", "Densities of states are of both spins, and are converged to about 5%, except beside narrow peaks and in dips. Those at the Fermi level are averaged over about 0.1 eV, so beside a steep edge they take in its tail.", "The empty d shell of Sr is projected on for the shares, and not for the counts.", "The d shell of Sr is wide enough to take in part of the neighbours' states, so its weight at the Fermi level can be too high."], "caution": "Some of these results are doubtful; see the notes after them.", "values": {"filled_shells": {"Al 3p": {"electrons_per_atom": 0.7, "centre_eV": -7.27, "lower_mark_eV": -8.7, "upper_mark_eV": -5.7}, "O 2p": {"electrons_per_atom": 5.3, "centre_eV": -6.32, "lower_mark_eV": -8.6, "upper_mark_eV": -5.0}}, "states_at_the_fermi_level_per_eV_per_atom": 0.081, "mean_states_per_eV_per_atom_in_ranges_from_the_fermi_level": {"−1.5 to 0 eV": 0.023, "−0.3 to 0 eV": 0.063, "0 to 0.3 eV": 0.12, "0 to 1.5 eV": 0.11}, "shares_at_the_fermi_level_percent": {"Sr 4d": 25, "O 2p": 11, "Al 3p": 8, "the rest": 56}, "states_at_the_fermi_level_per_eV_per_atom_of_its_element": {"Sr 4d": 0.099, "Al 3p": 0.027, "O 2p": 0.016}}, "structure": {"cell": {"a": 12.351}, "sites": [["Sr", "24d", 0.1068, 0, 0.25], ["Al", "12a", 0.375, 0, 0.25], ["Al", "16c", 0.2339, 0.2339, 0.2339], ["O", "16c", 0.0646, 0.0646, 0.0646], ["O", "48e", 0.0366, 0.0447, 0.6473]], "relaxed_in": "r²SCAN", "starting_structure": "a guess, made by putting other elements into another crystal's structure, and relaxing or resizing it with learned potentials"}, "ground_state": {"method": "r²SCAN", "program": "our DFT code", "energy_above_hull_meV_per_atom": 0, "magnetic_order": "none"}, "notes_on_the_results": {"notes": ["Within 1.5 eV of the Fermi level the density of states, per eV and atom and averaged over about 0.1 eV, is highest (0.45) at +0.45 eV. It stays above half of that from +0.28 to +0.62 eV. Unaveraged, it is under 0.002, as in a gap or a very light band, from about −4.74 to −0.89 eV.", "The rest of the states lies in shells that aren't named, such as most elements' outer s, or in no orbital, as between the atoms. At the Fermi level it is so large that the named shells are a poor description. Most metals' empty p shells aren't projected on, so their neighbours' counts and shares take in part of that weight.", "The remaining notes are on the crystal's structure and ground state.", "The ground state's Fermi level lies about 0.9 eV above a gap of about 3.8 eV, with 2 electrons between them for every 58 atoms."]}, "run_times": {"this_property": ["Our DFT code, r²SCAN single point with density of states, 2 runs (58 atoms, 4×4×4 k-mesh, 8×8×8 k-mesh for the density of states): 2.5 to 2.7 min each on 16 vCPUs (AMD EPYC).", "Of these, the runs added for the analysis of the shells (methods run: r²SCAN) used 40 vCPU-minutes.", "Of these, the runs added for the analysis of the Fermi level (methods run: r²SCAN) used 44 vCPU-minutes.", "A calculation may also rest on runs that weren't added for it."]}}